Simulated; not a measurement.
{"formula": "Sr2SnSe4", "space_group": "P2_1/c", "property": "band gap", "method": {"name": "HSE06, without phonons or spin–orbit coupling, but for the values that name the coupling", "program": "dft", "known_error": "In our tests on 150 semiconductors to which it gave 1 to 4 eV, HSE06 missed the measured gap by 0.3 eV on average, and was up to about 1 eV too narrow in ionic ones."}, "notes": ["The change that spin–orbit coupling makes to the gap is from HSE06 made self-consistent with it."], "structure": {"cell": {"a": 8.065, "b": 9.299, "c": 11.871, "beta": 112.27}, "sites": [["Sr", "4e", 0.045, 0.1614, 0.3484], ["Sr", "4e", 0.4204, 0.1342, 0.1696], ["Sn", "4e", 0.2915, 0.6821, 0.9849], ["Se", "4e", 0.0397, 0.6432, 0.4412], ["Se", "4e", 0.2497, 0.6103, 0.7709], ["Se", "4e", 0.2568, 0.0212, 0.6156], ["Se", "4e", 0.4161, 0.1824, 0.9042]], "relaxed_in": "r²SCAN+rVV10", "starting_structure": "a guess, made by putting other elements into another crystal's structure, and relaxing or resizing it with learned potentials"}, "values": {"band_gap_eV": 1.95, "gap_type": "direct", "valence_top_at": "Γ", "conduction_bottom_at": "Γ", "least_direct_gap_eV": 1.95, "band_gap_with_spin_orbit_eV": 1.92, "least_direct_gap_with_spin_orbit_eV": 1.92}, "ground_state": {"method": "r²SCAN+rVV10", "program": "dft", "energy_above_hull_meV_per_atom": 37, "band_gap_eV": 1.5, "band_gap_with_spin_orbit_eV": 1.49, "magnetic_order": "none"}, "notes_on_the_results": {"notes": ["The remaining notes are on the crystal's structure and ground state.", "Another structure of this formula, one built by analogy with a form of Sr₂GeSe₄, in space group Ama2, lies 24 meV per atom below the crystal."]}, "run_times": {"this_property": ["HSE06 single point with band energies (28 atoms, 12 k-points, bands at 6 k-points): 55 s on 32 vCPUs (Intel Xeon).", "HSE06 single point (28 atoms, 6 k-points): 16 s on 32 vCPUs (Intel Xeon).", "HSE06+SOC single point (28 atoms, 6 k-points): 3.0 min on 32 vCPUs (Intel Xeon).", "Together these used 2.2 vCPU-hours."]}}